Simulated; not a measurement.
{"subject": "a clean grain boundary", "material": "RhAl (CsCl type)", "boundary": "Σ3 (22-1)/(001)[1-10] asymmetric tilt boundary", "method": "Plane-wave PAW DFT in our DFT code, at 0 K, without vibrations or spin–orbit coupling. The cell is a periodic bicrystal of 112 atoms, with two equivalent boundaries about 14 Å apart. r²SCAN relaxed its atoms (to 0.01 eV/Å, from a shaken start in place of the program's test for saddles) and its third vector, with the other two held at r²SCAN's bulk lattice. The boundary's energy is the bicrystal's excess over the perfect crystal, on the same k-points in the plane. The work of separation is the energy to part one boundary into two faces in the same repeat, so it has no plastic work and no larger reconstruction. The faces are as the cut leaves them, and may keep part of the boundary. r²SCAN relaxed the faces on a coarser mesh, and their energy is on the bicrystal's. The values in PBEsol and RPBE are single points on r²SCAN's structures, scaled evenly to each method's own bulk volume. The bicrystal's mesh has 60 k-points, a Gaussian smearing of 0.15 eV is extrapolated to none, and the smooth cutoff's middle is 450 eV in r²SCAN, 450 eV in PBEsol and 450 eV in RPBE. The search for lower electronic states was on for these energies.", "search": "Potentials only proposed the structures. 1,790 trials, many with annealing, varied the grains' slide and the boundary's number of atoms, in repeats of up to 2 coincidence cells, at the crystal's own composition. Most ran on the learned potential NEP89, and the learned potential PET-MAD ranked the best. The first two searches, which were independent, ended on the same energy. r²SCAN relaxed 5 candidates, and this is the lowest that ended soundly, or the simplest within 0.003 J/m² plus 0.7% of it. The cut is the weakest that the potential found among 87 flat and wavy ones, with the two weakest compared in r²SCAN.", "lab_check": "Our energies of conducting compounds' boundaries have no lab check, as we found no usable measurement.", "our_tests": "These are of samples from all our crystals. Of 62 boundaries searched again, about three times as long and from other seeds, 4 fell by 3 to 5% in energy and no other by over 1%. In 30, grains 1.7 times as thick changed the energy by 1.3% on average (at most 6.5%), and the excess volume by 0.03 Å (10% of its mean). Relaxing 13 again, with no symmetry and the program's own tolerances and test for saddles, left 12 within 0.5%, while one grain of the other transformed. On six, VASP's r²SCAN was within 3% of our DFT code's in the work of separation, and in the energy within 4%, or 0.003 J/m² for a twin of 0.02.", "doubts": ["Its work of separation is an upper bound, as a larger repeat or a further search may find a weaker cut."], "geometry": {"disorientation_deg": 60, "lower_grain's_directions": {"x": "[1-10]", "y": "[-1-1-4]"}, "r²SCAN_lattice_constants_A": [2.979, 2.979, 2.979], "in_series": ["the misorientation of the (111) twin, on other planes through [1-10], at 54.7° (the plane's inclination to (111))"]}, "boundary_energy_J_m2": {"r²SCAN": 1.268, "PBEsol": 1.232, "RPBE": 1.074}, "work_of_separation_J_m2": {"r²SCAN": 3.57, "PBEsol": 3.77, "RPBE": 2.94}, "agreement": "The methods agree on the sign of the boundary's energy, and span 15% of r²SCAN's value. The methods agree on the sign of the work of separation, and span 23% of r²SCAN's value.", "r²SCAN_plain_faces": {"about": "r²SCAN relaxed the perfect crystal's slab, 14 Å thick or more and in its smallest repeat, at the flat cut on this plane that the potential found weakest. Where the grains' planes differ, it's the mean of their two slabs. They weren't rebuilt, and here lie well above the faces that the boundary's own cut leaves. The work to those faces is the work of that cleaving less the boundary's energy.", "work_of_cleaving_the_perfect_crystal_J_m2": 5.32, "work_of_separation_to_those_faces_J_m2": 4.05}, "r²SCAN_form": {"about": "A bond joins unlike atoms within 3.22 Å, so any between like atoms go uncounted. An atom is disturbed if its nearest shells, of twelve or more atoms, lie, as a root mean square, over a tenth of the shortest bond from their places in either grain. A hole's radius is the distance from its middle to the nearest nucleus. Counts are for one boundary.", "excess_volume_A3_per_A2": 0.35, "repeat_in_coincidence_cells": 2, "repeat's_area_A2": 53.2, "the_boundary's_plane_is": "no mirror or glide plane", "disturbed_atoms_per_nm2": 43.2, "net_bonds_missing_per_nm2": 15.0, "bonds_cut_in_separation_per_nm2": 31.9, "shortest_distances_A": {"bicrystal": {"Al–Al": 2.73, "Al–Rh": 2.44, "Rh–Rh": 2.78}, "bulk": {"Al–Al": 2.98, "Al–Rh": 2.58, "Rh–Rh": 2.98}}, "roomiest_hole's_radius_A": {"bicrystal": 2.05, "bulk": 1.67}}, "r²SCAN_sites": {"about": "The 12 most disturbed of the boundary's unlike sites, and then the bulk's.", "columns": ["element", "height_over_the_boundary_A", "in_each_repeat", "bonds", "shortest_bond_A", "mean_bond_A", "voronoi_volume_A3", "bader_charge_e"], "rows": [["Al", 0.28, 1, 7, 2.44, 2.57, 13.9, 2.04], ["Al", 0.3, 1, 7, 2.48, 2.56, 13.7, 2.02], ["Rh", -1.14, 1, 8, 2.47, 2.58, 13.6, -2.87], ["Al", -0.37, 1, 8, 2.49, 2.74, 15.4, 1.92], ["Al", 0.19, 1, 7, 2.49, 2.66, 15.1, 1.96], ["Rh", -0.24, 1, 6, 2.44, 2.64, 14.8, -1.42], ["Rh", -1.23, 1, 7, 2.45, 2.51, 13.1, -2.74], ["Al", 0.18, 1, 6, 2.56, 2.71, 15.2, 1.78], ["Rh", 1.76, 1, 7, 2.44, 2.54, 13.4, -2.28], ["Rh", 1.83, 1, 7, 2.5, 2.56, 13.4, -2.0], ["Rh", 1.79, 1, 7, 2.48, 2.53, 13.2, -2.3], ["Al", -1.49, 1, 7, 2.54, 2.7, 14.7, 1.9], ["Rh", "bulk", null, 8, 2.58, 2.58, 13.2, -2.15], ["Al", "bulk", null, 8, 2.58, 2.58, 13.2, 2.15]]}, "r²SCAN_other_forms": [{"repeat_in_coincidence_cells": 2, "boundary_energy_J_m2": 1.383, "excess_volume_A3_per_A2": 0.38}, {"repeat_in_coincidence_cells": 1, "boundary_energy_J_m2": 1.43, "excess_volume_A3_per_A2": 0.45}], "r²SCAN_structure": {"about": "The relaxed bicrystal, in Cartesian Å. One boundary lies at z = 14.25, and the other at about 1.", "cell": [[8.425, 0.0, 0.0], [-2.106, 6.318, 0.0], [4.028, 2.09, 28.506]], "atoms": ["Al 2.27 5.39 0.82", "Al 6.26 5.46 0.84", "Al 4.35 2.98 0.94", "Al 2.29 1.08 0.95", "Rh 6.30 0.83 1.36", "Al -0.10 2.37 1.50", "Rh 2.14 3.38 2.27", "Rh 6.31 3.54 2.36", "Al 0.03 4.92 2.62", "Al 4.22 5.00 2.76", "Rh 2.06 6.32 3.22", "Rh 6.35 6.36 3.25", "Al 6.30 1.42 3.73", "Al 2.12 1.40 3.75", "Rh 0.01 2.81 4.23", "Rh 4.21 2.82 4.26", "Al 2.11 4.23 4.67", "Al 6.32 4.24 4.72", "Rh 0.00 5.62 5.21", "Rh 4.21 5.64 5.25", "Al 4.21 0.71 5.70", "Al 8.43 0.71 5.70", "Rh 6.32 2.11 6.22", "Rh 2.10 2.11 6.23", "Al 4.21 3.51 6.68", "Al 0.00 3.51 6.68", "Rh 2.10 4.91 7.19", "Rh 6.32 4.92 7.20", "Al 0.00 6.31 7.67", "Al 4.21 6.32 7.71", "Rh 8.42 1.40 8.19", "Rh 4.22 1.40 8.19", "Al 6.32 2.81 8.70", "Al 2.11 2.81 8.70", "Rh 4.22 4.21 9.15", "Rh 8.42 4.21 9.16", "Al 6.32 5.61 9.68", "Al 2.11 5.61 9.68", "Rh 0.01 7.00 10.13", "Rh 4.21 7.02 10.17", "Al 8.42 2.08 10.66", "Al 4.21 2.09 10.71", "Rh 2.11 3.50 11.12", "Rh 6.30 3.51 11.15", "Al 4.20 4.92 11.64", "Al 8.44 4.90 11.65", "Rh 6.28 6.28 12.13", "Rh 2.15 6.32 12.16", "Al 2.10 1.32 12.62", "Al 6.29 1.40 12.76", "Rh 8.44 2.78 13.02", "Rh 4.18 2.94 13.11", "Al 6.42 3.95 13.88", "Rh 8.44 5.49 14.02", "Al 4.03 5.24 14.43", "Al 1.97 3.34 14.44", "Al 6.38 7.17 14.54", "Al 1.94 7.25 14.56", "Rh 4.13 7.33 15.90", "Rh 8.31 3.13 15.95", "Rh 4.13 3.13 15.98", "Rh 6.23 5.23 16.01", "Rh 1.99 5.25 16.04", "Rh 8.35 7.35 16.08", "Al 6.23 3.12 17.40", "Al 4.13 5.27 17.41", "Al 2.01 3.14 17.43", "Al 8.32 5.22 17.43", "Al 6.21 7.38 17.43", "Al 2.04 7.37 17.47", "Rh 4.13 3.15 18.96", "Rh 8.33 3.15 18.96", "Rh 4.12 7.37 18.97", "Rh 6.22 5.26 18.98", "Rh 2.02 5.25 18.98", "Rh 8.33 7.37 18.99", "Al 6.23 3.15 20.44", "Al 10.44 3.15 20.44", "Al 8.33 5.26 20.44", "Al 4.12 5.26 20.44", "Al 2.01 7.36 20.45", "Al 6.23 7.36 20.45", "Rh 4.12 3.15 21.93", "Rh 8.33 3.15 21.94", "Rh 4.12 7.36 21.94", "Rh 8.33 7.36 21.94", "Rh 2.02 5.26 21.95", "Rh 6.22 5.26 21.95", "Al 6.23 7.36 23.44", "Al 2.01 7.37 23.44", "Al 6.23 3.15 23.44", "Al 8.33 5.26 23.45", "Al 10.44 3.15 23.45", "Al 4.12 5.25 23.45", "Rh 8.33 7.36 24.89", "Rh 8.32 3.16 24.91", "Rh 4.13 3.15 24.91", "Rh 4.12 7.36 24.92", "Rh 10.45 5.26 24.92", "Rh 6.22 5.25 24.93", "Al 6.20 7.35 26.42", "Al 2.03 7.35 26.45", "Al 10.45 3.18 26.46", "Al 8.34 5.27 26.46", "Al 6.22 3.14 26.47", "Al 4.12 5.28 26.48", "Rh 8.31 7.38 27.80", "Rh 8.36 3.15 27.85", "Rh 4.12 3.18 27.88", "Rh 6.22 5.28 27.91", "Rh 10.46 5.28 27.94", "Rh 4.11 7.40 27.98"]}, "run_times": ["search for the boundary's low forms, on the learned potential NEP89 (in LAMMPS) and the learned potential PET-MAD, 2 runs: 799 to 912 s each on 16 vCPUs (AMD EPYC, Intel Xeon).", "r²SCAN relaxation of the bulk, in our DFT code (2 atoms): 17 s on 16 vCPUs (AMD EPYC).", "r²SCAN relaxation of one form of the boundary, with single points of it and of the perfect crystal, in our DFT code, 5 runs (62 to 112 atoms): 104 to 304 s each on 16 vCPUs (AMD EPYC).", "r²SCAN single points of the bicrystal and the perfect crystal, in our DFT code, 6 runs (62 to 112 atoms): 44 to 67 s each on one H100.", "search for the weakest cut, on the learned potential PET-MAD (112 atoms): 70 s on 16 vCPUs (AMD EPYC).", "r²SCAN relaxation and single point of the cleaved cell, in our DFT code, 2 runs (112 atoms): 523 to 553 s each on 32 vCPUs (AMD EPYC).", "PBEsol relaxation of the bulk, in our DFT code (2 atoms): 13 s on 16 vCPUs (AMD EPYC).", "PBEsol single points of the bicrystal and the perfect crystal, in our DFT code (112 atoms): 28 s on one H100.", "PBEsol single point of the cleaved cell, in our DFT code (112 atoms): 225 s on 32 vCPUs (AMD EPYC).", "RPBE relaxation of the bulk, in our DFT code (2 atoms): 14 s on 16 vCPUs (AMD EPYC).", "RPBE single points of the bicrystal and the perfect crystal, in our DFT code (112 atoms): 24 s on one H100.", "RPBE single point of the cleaved cell, in our DFT code (112 atoms): 214 s on 32 vCPUs (AMD EPYC).", "search for the perfect crystal's weakest flat cut, on the learned potential PET-MAD (30 atoms): 13 s on 8 vCPUs (Intel Xeon).", "r²SCAN relaxation and single point of the cleaved cell, in our DFT code (30 atoms): 26 s on one H100.", "r²SCAN relaxation and single point of the cleaved cell, in our DFT code (10 atoms): 239 s on 8 vCPUs (AMD EPYC)."]}